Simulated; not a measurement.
{"property": "nucleation of a metal on a surface: a small cluster, flat against heaped", "metal": "Ti", "atoms": 2, "substrate": "α-cristobalite SiO₂(101) with 2.4 OSiMe₃ and 2.4 OH per nm²", "series": ["Ti clusters on α-cristobalite SiO₂(101) with 2.4 OSiMe₃ and 2.4 OH per nm², by the number of atoms", "Clusters of 2 atoms on α-cristobalite SiO₂(101) with 2.4 OSiMe₃ and 2.4 OH per nm², by the metal", "Clusters of 2 Ti atoms, by the substrate"], "slab": "The slab was cut from the bulk crystal, with two sheets of tetrahedra. Its lowest layers are held at the bulk's places, and their cut bonds are capped with H. Its top was annealed with the learned potential PET-MAD-S 1.6, and r²SCAN+rVV10 then chose among several forms. SiMe₃ took the place of H in half of the silanols. Its cell has 160 atoms. The groups are crowded, and this is one of several ways to place them.", "method": "Plane-wave PAW DFT, with a dipole correction, a 2×2 k-mesh and 0.03 eV of Gaussian smearing, from which the energies are extrapolated to none. r²SCAN+rVV10 (cutoff 570 eV) chose the structures. PBEsol (510 eV) and rev-vdW-DF2 (510 eV) relaxed those again wherever they give a value, with no wider search. All are on r²SCAN+rVV10's lattice. HSE06+D3(BJ) (510 eV) gives single points on r²SCAN+rVV10's structures. In the DFT code each final energy had a search for lower electronic states with collinear spins, which doesn't try every magnetic order. There is no spin–orbit, zero-point or thermal term, and no vibrations were calculated. The free atom is in each method's lowest state, which needn't be the real atom's.", "search": "The learned potentials PET-MAD-S v1.6.0 and PET-OMat-S v1.0.0 (with D3) and a third one relaxed 406 random, grown and altered starts, some of them as deep as the lone adatom, and any that split or came within 4.3 Å of its periodic image was dropped. r²SCAN+rVV10 at 450 eV on a 1×1 k-mesh shifted off Γ began to relax 35 of their low structures, and went on with 11, of which 3 had the full settings. A potential also chose some of the relaxations' steps, but every structure here ends on DFT's own forces (at most 0.06 eV/Å, or 0.08 in the other relaxed methods).", "definitions": "A cluster is heaped if an atom sits on top of others, or stands over 1.2 Å above one and clearly further from the slab, so an upright one counts. Any other is called flat, and can be tilted, puckered or even three-dimensional. Either may be a saddle. One under which a bond of the slab has parted counts apart, as reacted. Reactions, alloying and defects weren't searched for. But for their difference, the energies are of the lower of flat and heaped, and a positive binding is a gain.", "known_errors": "This method missed our own marks against measurements. In r²SCAN+rVV10, dimers' binding on metals had a median error of 47% (0.09 eV; always guessing the measured median gives 34%), too strong in 6 of 14, with the right sign in 10 of 11 changes over 0.1 eV. Lone atoms' binding, nearly all on metals, had a median error of 26% (0.53 eV; always guessing the measured median gives 15%), too strong in 21 of 26, with the right sign in 48 of 62 changes over 0.1 eV. Whether the flat cluster of six is the lower gave the observed wetting in 50 of 59 pairs, and wrongly said 'wets' in 9 and 'does not wet' in 0, while guessing that metals alone are wetted gets 50. No nitride, silica or passivated face was among these. A search of twice the effort from another seed, on 25 random pairs of this sort, ended over 0.1 eV lower for 8 of 129 structures and as much higher for 1 (by at most 1.2 eV, or 11% of that one's binding against free atoms). It found 6 forms that the first hadn't, and missed 3. With a denser mesh (and a metal one layer thicker) or a wider sheet, the binding per atom of 12 clusters of four against free atoms moved by at most 0.09 eV (2%). Heaped less flat moved by at most 0.11 eV (10% of its mean size), but for one case whose new search missed the lowest heap, by 2.0 eV.", "doubts": ["Some of these results are doubtful; see the notes after them."], "energies_eV": {"heaped less flat, for the whole cluster (positive if flat is lower)": {"r²SCAN+rVV10": 0.92, "rev-vdW-DF2": 0.77, "HSE06+D3(BJ)": 1.0}, "binding per atom, against lone adatoms": {"r²SCAN+rVV10": 1.2, "rev-vdW-DF2": 1.64, "HSE06+D3(BJ)": 1.21}, "binding of the last atom, against a lone adatom": {"r²SCAN+rVV10": 2.41, "rev-vdW-DF2": 3.28, "HSE06+D3(BJ)": 2.41}, "energy per atom over the bulk metal": {"r²SCAN+rVV10": 2.89, "rev-vdW-DF2": 2.88}, "binding per atom, against free atoms": {"r²SCAN+rVV10": 1.99, "rev-vdW-DF2": 2.5, "HSE06+D3(BJ)": 1.79}}, "agreement_on_the_sign": {"heaped less flat, for the whole cluster (positive if flat is lower)": "all 3 methods agree", "binding per atom, against lone adatoms": "all 3 methods agree"}, "changes_of_form": ["In PBEsol the flat cluster reacted with the surface.", "Of the flat structures that r²SCAN+rVV10 followed, 5 reacted with the surface. So the one that is given may be barely stable, or a saddle."], "reacted_over_the_lowest_intact_in_r²SCAN+rVV10_eV": -4.58, "structures_in_r²SCAN+rVV10": {"surface_cell_ang": [[12.86, 0.0], [-2.05, 12.69]], "flat": {"shape": "a line", "raised_atoms": 0, "distances_between_neighbours_ang": [2.27], "each_atom's_nearest_in_the_slab_ang": ["O 2.07, O 2.25", "O 2.15, O 2.28, H 2.34, H 2.47"], "heights_over_the_clean_slab's_highest_atom_but_H_ang": [-2.35, -2.93], "largest_move_of_a_slab_atom_but_H_ang": 1.18, "bader_charge_e": 1.46, "atoms'_Hirshfeld_moments_muB": [0.7, 1.0], "moment_of_the_cell_muB": 2.0, "highest_filled_and_lowest_empty_level_on_the_mesh_from_the_vacuum_eV": [-2.29, -1.17], "binding_within_the_cluster_lifted_off_and_frozen_eV": 1.36, "binding_of_that_frozen_cluster_to_the_slab_eV": 2.62, "distance_to_its_periodic_image_ang": 10.7, "atoms_from_its_middle_ang": ["Ti 0.03 1.10 0.29", "Ti -0.03 -1.10 -0.29"], "nearest_slab_atoms_ang": ["O -1.71 1.78 -0.60", "O -0.46 -1.11 -2.40", "O 2.13 1.82 -0.04", "O 1.83 -2.30 -0.80", "H -0.81 -2.13 1.66", "H -0.40 -3.43 0.44", "Si -1.35 0.44 -1.77", "H 2.51 -1.81 -0.32", "H -1.97 2.70 -0.77", "C -0.93 -3.20 1.37", "H 1.22 2.00 2.90", "Si -0.70 -2.62 -2.85", "H -1.47 2.94 2.30", "H -3.11 -1.53 -0.16", "O -1.58 -3.44 -1.77", "Si 2.38 2.09 -1.65", "H 0.13 3.69 2.20", "O 1.15 2.98 -2.17"]}, "heaped": {"shape": "a line", "raised_atoms": 1, "distances_between_neighbours_ang": [1.94], "each_atom's_nearest_in_the_slab_ang": ["H 2.52", "H 2.20, O 2.29, H 2.41, O 2.60"], "heights_over_the_clean_slab's_highest_atom_but_H_ang": [-0.97, -2.3], "largest_move_of_a_slab_atom_but_H_ang": 0.71, "bader_charge_e": 0.52, "atoms'_Hirshfeld_moments_muB": [1.0, 0.8], "moment_of_the_cell_muB": 2.0, "highest_filled_and_lowest_empty_level_on_the_mesh_from_the_vacuum_eV": [-2.9, -1.75], "binding_within_the_cluster_lifted_off_and_frozen_eV": 1.61, "binding_of_that_frozen_cluster_to_the_slab_eV": 1.45, "distance_to_its_periodic_image_ang": 11.6, "atoms_from_its_middle_ang": ["Ti -0.10 -0.70 0.66", "Ti 0.10 0.70 -0.66"], "nearest_slab_atoms_ang": ["H -0.27 2.24 0.87", "O -1.51 1.88 -1.80", "H 1.68 -1.07 -1.08", "O 2.06 2.33 -1.13", "O -0.70 -0.12 -3.10", "C 0.14 3.26 0.68", "H 0.01 -3.68 0.59", "H -1.99 2.69 -1.59", "Si -1.55 1.23 -3.32", "H -0.46 3.78 -0.07", "O 2.46 -1.24 -1.74", "H -2.45 -2.79 1.56", "Si 1.96 3.24 0.29"]}, "reacted": {"shape": "a line", "distances_between_neighbours_ang": [2.42], "each_atom's_nearest_in_the_slab_ang": ["H 1.79, H 1.88, O 2.06, O 2.22", "H 1.80, H 1.90, O 2.07, O 2.20, O 2.31"], "heights_over_the_clean_slab's_highest_atom_but_H_ang": [-2.55, -2.73], "slab_bonds_parted": {"H–O": 2}, "largest_move_of_a_slab_atom_but_H_ang": 1.44, "bader_charge_e": 2.79, "atoms'_Hirshfeld_moments_muB": [1.3, -1.4], "moment_of_the_cell_muB": 0.0, "highest_filled_and_lowest_empty_level_on_the_mesh_from_the_vacuum_eV": [-2.34, -1.29], "distance_to_its_periodic_image_ang": 10.6, "atoms_from_its_middle_ang": ["Ti 1.15 0.36 0.09", "Ti -1.15 -0.36 -0.09"], "nearest_slab_atoms_ang": ["H -0.29 1.11 -0.67", "H -0.03 -0.21 1.44", "O 0.63 -1.42 -0.82", "O -2.70 0.93 -0.55", "H 3.07 0.99 0.99", "O 1.53 2.55 0.04", "O -1.73 -0.55 -2.31", "H 2.56 -0.64 1.63", "O 1.72 1.26 -2.26", "H -3.66 -1.21 0.27", "C 3.27 0.20 1.73", "Si -2.56 0.88 -2.12", "Si 1.59 2.74 -1.59", "H -1.39 -3.28 0.80", "H 0.57 2.07 2.61", "H 3.11 0.61 2.72", "Si -1.78 -2.07 -2.85", "Si 1.06 -2.15 -2.18"]}}, "states_in_HSE06+D3(BJ)": {"flat": {"moment_of_the_cell_muB": 0.0, "highest_filled_and_lowest_empty_level_on_the_mesh_from_the_vacuum_eV": [-2.66, -0.77]}, "heaped": {"moment_of_the_cell_muB": 2.0, "highest_filled_and_lowest_empty_level_on_the_mesh_from_the_vacuum_eV": [-3.1, -1.01]}, "clean slab": {"band_edges_from_the_vacuum_on_a_2x2_mesh_through_Gamma_eV": [-7.51, -0.78]}, "D3's_part_of_heaped_less_flat_which_can_jump_with_coordination_eV": 0.18}, "lone_adatom": {"binding_against_the_free_atom_eV": {"r²SCAN+rVV10": 0.78, "PBEsol": 1.02, "rev-vdW-DF2": 0.86, "HSE06+D3(BJ)": 0.59}, "in_r²SCAN+rVV10": {"each_atom's_nearest_in_the_slab_ang": ["H 2.22, H 2.29, O 2.37, O 2.41, O 2.43, O 2.53"], "heights_over_the_clean_slab's_highest_atom_but_H_ang": [-3.03], "largest_move_of_a_slab_atom_but_H_ang": 0.85, "bader_charge_e": 0.6, "atoms'_Hirshfeld_moments_muB": [2.9], "moment_of_the_cell_muB": 4.0, "highest_filled_and_lowest_empty_level_on_the_mesh_from_the_vacuum_eV": [-1.96, -1.27]}}, "free_atom's_unpaired_electrons": {"r²SCAN+rVV10": 4.0, "PBEsol": 4.0, "rev-vdW-DF2": 3.5, "HSE06+D3(BJ)": 2.0}, "bulk_metal_cohesive_energy_eV": {"r²SCAN+rVV10": 4.88, "PBEsol": 5.82, "rev-vdW-DF2": 5.38}, "clean_slab_in_r²SCAN+rVV10": {"band_edges_from_the_vacuum_on_a_2x2_mesh_through_Gamma_eV": [-6.86, -0.93]}, "notes_on_the_results": {"doubts": ["Under the lone adatom, a slab atom over 4.5 Å away moved by 0.9 Å, so its energy may include a change of the surface itself.", "The lone adatom lies 3.0 Å below the slab's highest atom but H, and so in the surface or a hollow of it.", "Under the flat cluster, a slab atom over 4.5 Å away moved by 1.2 Å, so its energy may include a change of the surface itself.", "An atom of the flat cluster lies 2.9 Å below the slab's highest atom but H, and so in the surface or a hollow of it.", "Under the heaped cluster, a slab atom over 4.5 Å away moved by 0.6 Å, so its energy may include a change of the surface itself.", "An atom of the heaped cluster lies 2.3 Å below the slab's highest atom but H, and so in the surface or a hollow of it.", "With 2 Ti a reacted structure lies lower in r²SCAN+rVV10, so the intact ones that the energies use are only metastable."]}, "run_times": ["relaxations with a learned potential, and not DFT, 6 runs (161 to 162 atoms): 1 to 20 s each on one shared H100.", "search for a cluster's structures on the learned potential PET-MAD-S v1.6.0, 2 runs (161 to 162 atoms): 1,073 to 1,472 s each on 8 vCPUs (AMD EPYC, Intel Xeon).", "search for a cluster's structures on the learned potential PET-OMat-S v1.0.0, 2 runs (161 to 162 atoms): 891 to 1,738 s each on 8 vCPUs (AMD EPYC, Intel Xeon).", "r²SCAN+rVV10 points of a first look at a cluster, in the DFT code, 13 runs (161 to 162 atoms): 15 to 72 s each on one H100.", "r²SCAN+rVV10 points of a first look at a cluster (first steps chosen on PET-MAD-S v1.6.0, corrected to them), in the DFT code, 16 runs (161 to 162 atoms): 25 to 39 s each on one H100.", "r²SCAN+rVV10 points of a first look at a cluster (first steps chosen on PET-OMat-S v1.0.0, corrected to them), in the DFT code, 13 runs (161 to 162 atoms): 24 to 46 s each on one H100.", "r²SCAN+rVV10 points that relax a cluster (first steps chosen on PET-OMat-S v1.0.0, corrected to them), in the DFT code, 3 runs (162 atoms): 58 to 76 s each on one H100.", "r²SCAN+rVV10 points that relax a cluster (first steps chosen on PET-MAD-S v1.6.0, corrected to them), in the DFT code, 9 runs (161 to 162 atoms): 53 to 140 s each on one H100.", "r²SCAN+rVV10 points that relax a cluster, in the DFT code, 3 runs (161 to 162 atoms): 23 to 34 s each on one H100.", "r²SCAN+rVV10 points that relax a cluster, with the search for lower states (first steps chosen on PET-MAD-S v1.6.0, corrected to them), in the DFT code, 3 runs (161 to 162 atoms): 52 to 79 s each on one H100.", "r²SCAN+rVV10 points that relax a cluster, with the search for lower states, in the DFT code (162 atoms): 78 s on one H100.", "search for a cluster's structures at the lone adatom's depth, on the learned potential PET-MAD-S v1.6.0, 3 runs (162 atoms): 365 to 885 s each on 16 vCPUs (AMD EPYC).", "search for a cluster's structures at the lone adatom's depth, on the learned potential PET-OMat-S v1.0.0, 3 runs (162 atoms): 375 to 509 s each on 16 vCPUs (AMD EPYC).", "PBEsol points that relax a cluster, with the search for lower states (first steps chosen on PET-MAD-S v1.6.0, corrected to them), in the DFT code, 2 runs (161 to 162 atoms): 82 to 101 s each on one H100.", "rev-vdW-DF2 points that relax a cluster, with the search for lower states (first steps chosen on PET-MAD-S v1.6.0, corrected to them), in the DFT code, 2 runs (161 to 162 atoms): 95 to 109 s each on one H100.", "HSE06+D3(BJ) single point of a cluster on its slab, with the search for lower states, in the DFT code, 3 runs (161 to 162 atoms): 125 to 154 s each on one H100.", "r²SCAN+rVV10 single points of a cluster lifted off its slab, with the search for lower states, in the DFT code, 2 runs (2 atoms): 13 to 16 s each on one H100.", "PBEsol points that relax a cluster, with the search for lower states, in the DFT code (162 atoms): 44 s on one H100.", "rev-vdW-DF2 points that relax a cluster, with the search for lower states, in the DFT code (162 atoms): 32 s on one H100.", "r²SCAN+rVV10 relaxation of a clean slab (160 atoms): 491 s on 16 vCPUs (Intel Xeon).", "test of whether clusters break a slab's bonds, on the learned potential PET-MAD-S v1.6.0 (164 atoms): 727 s on 4 vCPUs (AMD EPYC).", "test of whether clusters break a slab's bonds, on the learned potential PET-OMat-S v1.0.0 (164 atoms): 559 s on 4 vCPUs (AMD EPYC).", "drawing of a cluster's random starts, 14 runs (161 to 166 atoms): 3 to 4 s each on 4 vCPUs (AMD EPYC).", "PBEsol relaxation of a clean slab, 2 runs (160 atoms): 266 to 339 s each on 16 vCPUs (Intel Xeon).", "rev-vdW-DF2 relaxation of a clean slab, 2 runs (160 atoms): 228 to 1,029 s each on 16 vCPUs (AMD EPYC, Intel Xeon).", "r²SCAN+rVV10 single point of a clean slab, with the search for lower states, in the DFT code (160 atoms): 132 s on 16 vCPUs (AMD EPYC).", "r²SCAN+rVV10 states of a free atom in the DFT code (1 atoms): 54 s on 8 vCPUs (AMD EPYC).", "r²SCAN+rVV10 relaxation of a bulk metal in the DFT code (2 atoms): 18 s on 8 vCPUs (AMD EPYC).", "r²SCAN+rVV10 single point of a clean slab, for its band edges, in the DFT code (160 atoms): 9 s on one H200.", "PBEsol single point of a clean slab, with the search for lower states, in the DFT code (160 atoms): 150 s on 16 vCPUs (AMD EPYC).", "PBEsol states of a free atom in the DFT code (1 atoms): 69 s on 8 vCPUs (AMD EPYC).", "PBEsol relaxation of a bulk metal in the DFT code (2 atoms): 9 s on 8 vCPUs (AMD EPYC).", "rev-vdW-DF2 single point of a clean slab, with the search for lower states, in the DFT code (160 atoms): 121 s on 16 vCPUs (AMD EPYC).", "rev-vdW-DF2 states of a free atom in the DFT code (1 atoms): 124 s on 8 vCPUs (AMD EPYC).", "rev-vdW-DF2 relaxation of a bulk metal in the DFT code (2 atoms): 12 s on 8 vCPUs (AMD EPYC).", "HSE06+D3(BJ) single point of a clean slab, with the search for lower states, in the DFT code (160 atoms): 59 s on one H200.", "HSE06+D3(BJ) states of a free atom in the DFT code (1 atoms): 41 s on 8 vCPUs (AMD EPYC).", "HSE06+D3(BJ) single point of a clean slab, for its band edges, in the DFT code (160 atoms): 12 s on one H200."]}